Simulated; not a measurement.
{"property": "nucleation of a metal on a surface: a small cluster, flat against heaped", "metal": "Cu", "atoms": 5, "substrate": "Ir(111)", "series": ["Cu clusters on Ir(111), by the number of atoms", "Clusters of 5 atoms on Ir(111), by the metal", "Clusters of 5 Cu atoms, by the substrate"], "slab": "The slab was cut from the bulk crystal, and its lowest 32 atoms are held. Its cell has 64 atoms.", "method": "Plane-wave PAW DFT, with a dipole correction, a 3×3 k-mesh and 0.15 eV of Gaussian smearing, from which the energies are extrapolated to none. r²SCAN+rVV10 (cutoff 570 eV) chose the structures. RPBE (420 eV) and PBEsol (420 eV) relaxed those again wherever they give a value, with no wider search. Each of these has its own lattice constant. In the DFT code each final energy had a search for lower electronic states with collinear spins, which doesn't try every magnetic order. There is no spin–orbit, zero-point or thermal term, and no vibrations were calculated. The free atom is in each method's lowest state, which needn't be the real atom's.", "search": "The learned potentials PET-MAD-S v1.6.0 and PET-OMat-S v1.0.0 (with D3) relaxed 200 random, grown and altered starts, and any that split or came within 4.3 Å of its periodic image was dropped. r²SCAN+rVV10 at 450 eV on a 2×2 k-mesh shifted off Γ began to relax 17 of their low structures, and went on with 6, of which 3 had the full settings. A potential also chose some of the relaxations' steps, but every structure here ends on DFT's own forces (at most 0.06 eV/Å, or 0.08 in the other relaxed methods).", "definitions": "A cluster is heaped if an atom sits on top of others, or stands over 1.2 Å above one and clearly further from the slab, so an upright one counts. Any other is called flat, and can be tilted, puckered or even three-dimensional. Either may be a saddle. One under which a bond of the slab has parted counts apart, as reacted. Reactions, alloying and defects weren't searched for. But for their difference, the energies are of the lower of flat and heaped, and a positive binding is a gain.", "known_errors": "This method missed our own marks against measurements. In r²SCAN+rVV10, dimers' binding on metals had a median error of 47% (0.09 eV; always guessing the measured median gives 34%), too strong in 6 of 14, with the right sign in 10 of 11 changes over 0.1 eV. Lone atoms' binding, nearly all on metals, had a median error of 26% (0.53 eV; always guessing the measured median gives 15%), too strong in 21 of 26, with the right sign in 48 of 62 changes over 0.1 eV. Whether the flat cluster of six is the lower gave the observed wetting in 50 of 59 pairs, and wrongly said 'wets' in 9 and 'does not wet' in 0, while guessing that metals alone are wetted gets 50. No nitride, silica or passivated face was among these. A search of twice the effort from another seed, on 25 random pairs of this sort, ended over 0.1 eV lower for 8 of 129 structures and as much higher for 1 (by at most 1.2 eV, or 11% of that one's binding against free atoms). It found 6 forms that the first hadn't, and missed 3. With a denser mesh (and a metal one layer thicker) or a wider sheet, the binding per atom of 12 clusters of four against free atoms moved by at most 0.09 eV (2%). Heaped less flat moved by at most 0.11 eV (10% of its mean size), but for one case whose new search missed the lowest heap, by 2.0 eV.", "energies_eV": {"heaped less flat, for the whole cluster (positive if flat is lower)": {"r²SCAN+rVV10": 0.92, "RPBE": 0.6, "PBEsol": 0.85}, "binding per atom, against lone adatoms": {"r²SCAN+rVV10": 0.28, "RPBE": 0.19, "PBEsol": 0.28}, "binding of the last atom, against a lone adatom": {"r²SCAN+rVV10": 0.45, "RPBE": 0.31, "PBEsol": 0.45}, "energy per atom over the bulk metal": {"r²SCAN+rVV10": 0.2, "RPBE": 0.1, "PBEsol": 0.21}, "binding per atom, against free atoms": {"r²SCAN+rVV10": 3.93, "RPBE": 2.93, "PBEsol": 3.86}, "binding against two clusters, of 3 and 2 atoms": {"r²SCAN+rVV10": 0.62, "RPBE": 0.42, "PBEsol": 0.62}}, "agreement_on_the_sign": {"heaped less flat, for the whole cluster (positive if flat is lower)": "all 3 methods agree", "binding per atom, against lone adatoms": "all 3 methods agree"}, "structures_in_r²SCAN+rVV10": {"surface_cell_ang": [[10.84, 0.0], [5.42, 9.39]], "flat": {"shape": "planar", "raised_atoms": 0, "distances_between_neighbours_ang": [2.5, 2.5, 2.53, 2.53, 2.55, 2.57, 2.57], "each_atom's_nearest_in_the_slab_ang": ["Ir 2.55, Ir 2.60, Ir 2.60", "Ir 2.50, Ir 2.57, Ir 2.63", "Ir 2.49, Ir 2.50, Ir 2.62", "Ir 2.49, Ir 2.50, Ir 2.62", "Ir 2.50, Ir 2.57, Ir 2.63"], "heights_over_the_clean_slab's_highest_atom_but_H_ang": [2.04, 2.02, 1.99, 1.99, 2.02], "largest_move_of_a_slab_atom_but_H_ang": 0.07, "bader_charge_e": 0.86, "atoms'_Hirshfeld_moments_muB": [0.0, 0.0, 0.0, 0.0, 0.0], "moment_of_the_cell_muB": 0.0, "work_function_eV": 4.51, "binding_within_the_cluster_lifted_off_and_frozen_eV": 8.59, "binding_of_that_frozen_cluster_to_the_slab_eV": 11.07, "distance_to_its_periodic_image_ang": 5.7, "atoms_from_its_middle_ang": ["Cu 0.00 -0.85 0.03", "Cu -1.27 1.30 0.01", "Cu -2.57 -0.87 -0.02", "Cu 2.57 -0.87 -0.02", "Cu 1.27 1.30 0.01"], "nearest_slab_atoms_ang": ["Ir 1.35 -1.78 -1.99", "Ir -1.35 -1.78 -1.99", "Ir 0.00 0.65 -2.04", "Ir 2.76 0.67 -1.99", "Ir -2.76 0.67 -1.99", "Ir -4.08 -1.73 -1.98", "Ir 4.08 -1.73 -1.98", "Ir -1.37 3.01 -1.98", "Ir 1.37 3.01 -1.98"]}, "heaped": {"shape": "three-dimensional", "raised_atoms": 1, "distances_between_neighbours_ang": [2.33, 2.33, 2.43, 2.52, 2.52, 2.55, 2.55, 2.6], "each_atom's_nearest_in_the_slab_ang": ["Ir 2.55, Ir 2.56, Ir 2.57", "Ir 4.13", "Ir 2.48, Ir 2.61, Ir 2.61", "Ir 2.55, Ir 2.56, Ir 2.57", "Ir 2.54, Ir 2.54, Ir 2.65"], "heights_over_the_clean_slab's_highest_atom_but_H_ang": [2.02, 3.86, 2.03, 2.02, 2.05], "largest_move_of_a_slab_atom_but_H_ang": 0.06, "bader_charge_e": 0.75, "atoms'_Hirshfeld_moments_muB": [0.0, 0.0, 0.0, 0.0, 0.0], "moment_of_the_cell_muB": 0.0, "work_function_eV": 4.44, "binding_within_the_cluster_lifted_off_and_frozen_eV": 8.58, "binding_of_that_frozen_cluster_to_the_slab_eV": 10.16, "distance_to_its_periodic_image_ang": 7.4, "atoms_from_its_middle_ang": ["Cu -0.54 1.19 -0.38", "Cu -0.40 -0.23 1.47", "Cu 1.98 1.14 -0.37", "Cu 0.75 -1.06 -0.38", "Cu -1.79 -1.04 -0.35"], "nearest_slab_atoms_ang": ["Ir 0.79 0.46 -2.43", "Ir -1.98 0.48 -2.37", "Ir -0.58 -1.96 -2.37", "Ir -0.59 2.82 -2.36", "Ir 2.15 -1.92 -2.36", "Ir 3.52 0.45 -2.36", "Ir 2.15 2.82 -2.36", "Ir -3.29 -1.90 -2.35"]}}, "lone_adatom": {"binding_against_the_free_atom_eV": {"r²SCAN+rVV10": 3.66, "RPBE": 2.75, "PBEsol": 3.59}, "in_r²SCAN+rVV10": {"each_atom's_nearest_in_the_slab_ang": ["Ir 2.49, Ir 2.49, Ir 2.49"], "heights_over_the_clean_slab's_highest_atom_but_H_ang": [1.93], "largest_move_of_a_slab_atom_but_H_ang": 0.04, "bader_charge_e": 0.3, "atoms'_Hirshfeld_moments_muB": [0.0], "moment_of_the_cell_muB": 0.0, "work_function_eV": 5.02}}, "free_atom's_unpaired_electrons": {"r²SCAN+rVV10": 1.0, "RPBE": 1.0, "PBEsol": 1.0}, "bulk_metal_cohesive_energy_eV": {"r²SCAN+rVV10": 4.14, "RPBE": 3.04, "PBEsol": 4.08}, "clean_slab_in_r²SCAN+rVV10": {"work_function_eV": 5.57}, "other_runs": "Those of the lone adatom, the clean slab and the other references are in this pair's record of two atoms, and each smaller cluster's in its own.", "run_times": ["search for a cluster's structures on the learned potential PET-MAD-S v1.6.0 (69 atoms): 256 s on 8 vCPUs (AMD EPYC).", "search for a cluster's structures on the learned potential PET-OMat-S v1.0.0 (69 atoms): 263 s on 8 vCPUs (AMD EPYC).", "r²SCAN+rVV10 points of a first look at a cluster (first steps chosen on PET-MAD-S v1.6.0, corrected to them), in the DFT code, 9 runs (69 atoms): 92 to 358 s each on 8 vCPUs (AMD EPYC, Intel Xeon).", "r²SCAN+rVV10 points of a first look at a cluster (first steps chosen on PET-OMat-S v1.0.0, corrected to them), in the DFT code, 8 runs (69 atoms): 119 to 197 s each on 8 vCPUs (AMD EPYC, Intel Xeon).", "r²SCAN+rVV10 points that relax a cluster, with the search for lower states (first steps chosen on PET-MAD-S v1.6.0, corrected to them), in the DFT code, 2 runs (69 atoms): 1,753 to 2,689 s each on 16 vCPUs (Intel Xeon).", "r²SCAN+rVV10 points that relax a cluster, with the search for lower states (first steps chosen on PET-OMat-S v1.0.0, corrected to them), in the DFT code (69 atoms): 741 s on 16 vCPUs (AMD EPYC).", "RPBE points that relax a cluster, with the search for lower states (first steps chosen on PET-MAD-S v1.6.0, corrected to them), in the DFT code (69 atoms): 653 s on 16 vCPUs (Intel Xeon).", "PBEsol points that relax a cluster, with the search for lower states (first steps chosen on PET-MAD-S v1.6.0, corrected to them), in the DFT code (69 atoms): 356 s on 16 vCPUs (AMD EPYC).", "r²SCAN+rVV10 single points of a cluster lifted off its slab, with the search for lower states, in the DFT code, 2 runs (5 atoms): 54 to 139 s each on 8 vCPUs (AMD EPYC, Intel Xeon).", "RPBE points that relax a cluster, with the search for lower states (first steps chosen on PET-OMat-S v1.0.0, corrected to them), in the DFT code (69 atoms): 253 s on 16 vCPUs (AMD EPYC).", "PBEsol points that relax a cluster, with the search for lower states (first steps chosen on PET-OMat-S v1.0.0, corrected to them), in the DFT code (69 atoms): 244 s on 16 vCPUs (AMD EPYC)."]}